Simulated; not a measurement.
{"property": "migration barrier, by several methods", "host": "GaSb", "host_structure": "zinc-blende", "defect": "interstitial H", "charge": 1, "unpaired_electrons": 0, "definition": "The highest point of the lowest path that was found on which the guest can travel without end in at least one direction, counted from the defect's lowest form (a form is a relaxed local minimum), at a fixed charge and spin. As for diffusion in equilibrium, the path needn't pass through that form, though a guest that starts there has to get out of it first. The guest may take a host atom's site while that atom stays beside it (within 3.3 Å for the lowest form, unless the path has a lower one, and about 4.7 Å on the way, or 0.3 Å more in the larger cell). It leaves out the energy to form the defect, and any trapping at others. That path is r²SCAN's, for travel in all three dimensions. A rough first look in r²SCAN tried the charges +1 and −1. This one was taken as the lowest of those over part of the gap. It needn't be the stable one at a given Fermi level.", "in_every_method": "The structures are r²SCAN's, in fixed supercells on the host's r²SCAN lattice, and the other methods' values are at those. A method shares the doubts of those that it builds on. There is no zero-point, thermal or spin–orbit term, and the two functionals have no added dispersion term. The values are for supercells with no spin polarisation, and a state with opposite moments on two parts of the defect can be lower. A charged cell has a uniform background, and no correction, which would nearly cancel in a barrier.", "check_against_measurements": "The measured barriers were of guests and vacancies, mostly in silicon, all under 2.1 eV, and none of a halogen. RPA+ and CCSD(T) came no nearer than r²SCAN. The search can miss a lower form or path, which no later method would mend, and a measured barrier can include trapping or be along a harder direction.", "methods": [{"method": "r²SCAN", "program": "dft", "how": "Plane-wave PAW DFT, on the host's r²SCAN lattice, with the supercell fixed and all atoms free. Forms were relaxed from many starts and joined by climbing-image elastic bands, in r²SCAN at 420 eV, in 64 sites with 2×2×2 k-points. The search then went on from its low forms and hops in 128 sites with one mean-value k-point. In all it took 50 relaxations and 23 bands in r²SCAN. r²SCAN's barrier is from single points on the deciding structures, at 520 eV with 2×2×2 k-points. Those runs were made earlier, and aren't among the times below.", "known_error": "It missed 20 measured barriers in covalent semiconductors by 0.11 eV on average (at worst 0.75 too low).", "barrier_eV": 0.55}, {"method": "HSE06", "program": "dft", "how": "r²SCAN's value, plus the change from r²SCAN to HSE06 in self-consistent single points, in 64 sites at 520 eV with 2×2×2 k-points.", "known_error": "It missed 20 measured barriers in covalent semiconductors by 0.14 eV on average (at worst 0.76 too low).", "barrier_eV": 0.54}, {"method": "RPA+ on r²SCAN's orbitals", "program": "dft", "how": "r²SCAN's value, plus the change from r²SCAN to exact exchange with random-phase correlation and a local short-range correction, evaluated once on r²SCAN's orbitals. That is for the whole cell of 64 sites at 500 eV, without the cores' correlation, at the one k-point (½, ½, 0).", "known_error": "It missed 19 measured barriers in covalent semiconductors by 0.11 eV on average (at worst 0.78 too low). Another k-point moved its change by up to 0.24 eV in a test with a small gap, and by 0.03 or less in four others.", "barrier_eV": 0.52, "each_run_with_its_scf": ["40.7 minutes on 32 vCPUs, with 29 GiB", "46.9 minutes on 32 vCPUs, with 29 GiB"]}, {"method": "RPA+ on HSE06's orbitals", "program": "dft", "how": "HSE06's value, plus the change from HSE06 to exact exchange with random-phase correlation and a local short-range correction, evaluated once on HSE06's orbitals. That is for the whole cell of 64 sites at 500 eV, without the cores' correlation, at the one k-point (½, ½, 0).", "known_error": "It missed 20 measured barriers in covalent semiconductors by 0.11 eV on average (at worst 0.77 too low). Other k-points moved its change by up to 0.05 eV in five hops in Si and Ge.", "barrier_eV": 0.53, "each_run_with_its_scf": ["51.2 minutes on 32 vCPUs, with 37 GiB", "54.6 minutes on 32 vCPUs, with 37 GiB"]}, {"method": "CCSD(T) embedded in RPA+", "program": "dft", "how": "The value in RPA+ on HSE06's orbitals, plus the change when coupled cluster with singles, doubles and perturbative triples replaces it for 38 electrons on and around 1 H, 1 Sb and 2 Ga, in the same cell and at the same k-point. It keeps about 8 to 11 virtual natural orbitals for each occupied one, with an MP2 correction for more. The rest of the crystal stays in RPA+.", "known_error": "It missed 20 measured barriers in covalent semiconductors by 0.11 eV on average (at worst 0.73 too low). A larger region or more virtual orbitals moved it by up to 0.03 eV in five simple closed-shell hops.", "doubts": ["Some of these results are doubtful; see the notes after them."], "barrier_eV": 0.53, "each_run_with_its_scf_and_rpa": ["87.9 minutes on 32 vCPUs, with 39 GiB", "99.9 minutes on 32 vCPUs, with 39 GiB"], "notes_on_the_results": {"doubts": ["The region's orbitals weren't clearly set apart from the rest in both structures, so the two regions may not be alike."]}}], "warnings_in_those_runs": {"correlation_precision": "With these settings, the correlated method runs partly below double precision."}, "structures": {"about": "r²SCAN's places in the smaller cell, in Å, of the atoms near the change, at the minimum and then at the saddle, where like atoms are paired by nearness. The saddle needn't lie beside the minimum, so the arrows needn't show a single hop, and an atom's periodic image may be nearer to the guest than the place that is shown. A star marks CCSD(T)'s region.", "unit_cell_ang": [[6.132, 0.0, 0.0], [0.0, 6.132, 0.0], [0.0, 0.0, 6.132]], "supercell_ang": [[0.0, 0.0, 12.265], [12.265, 0.0, 0.0], [0.0, 12.265, 0.0]], "atoms": ["H* 0.00 0.00 0.00 → -0.81 -0.79 0.77", "Sb* 1.02 -1.02 1.02 → 0.94 -0.78 0.78", "Ga* -1.03 1.03 -1.03 → -0.79 0.84 -0.84", "Ga* -0.81 -2.39 2.39 → -0.79 -2.40 2.40"]}, "run_times": ["r²SCAN single point, in the DFT code, 2 runs (65 atoms): 36 to 37 s each on 16 vCPUs (AMD EPYC).", "HSE06 single point, in the DFT code, 2 runs (65 atoms): 253 to 254 s each on 16 vCPUs (AMD EPYC).", "RPA+ single point on r²SCAN's orbitals, in the DFT code, 2 runs (65 atoms): 2,443 to 2,814 s each on 32 vCPUs (AMD EPYC).", "RPA+ single point on HSE06's orbitals, in the DFT code, 2 runs (65 atoms): 3,075 to 3,275 s each on 32 vCPUs (AMD EPYC).", "CCSD(T) within RPA+ single point on HSE06's orbitals, in the DFT code, 2 runs (65 atoms): 5,275 to 5,996 s each on 32 vCPUs (AMD EPYC)."]}